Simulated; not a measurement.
{"reaction": "Pt(CH3)2 + Si2H6 → Pt(SiH3)2(CH3)2", "what": "Oxidative addition in the gas: the metal inserts into the Si–SiH3 bond of Si2H6.", "about": "One reaction of two uncharged molecules in the gas. The first is a precursor for atomic layer or chemical vapour deposition, a fragment of one or the product of its earlier exchanges, and the other a co-reactant, etchant, by-product or radical that it may meet. Such reactions run where doses overlap, and are only analogues of those on a surface. The reaction was listed by rule, so the same pair may react faster in another way, and its molecules may never have been made. Each is taken as a monomer, though some, such as BH3 and many of Al's, dimerise. Formulas show which atoms are joined, and no multiple bonds.", "method": {"program": "PySCF 2.15.1, in Gaussian basis sets with density fitting. Elements beyond Kr have scalar-relativistic core potentials, and lighter ones no relativity.", "search": "The learned potential OrbMol-v2 searched each molecule's shapes, conformers and spins. It sought the path from random guesses with the bonds half made, and by drawing the free molecules together, and followed each saddle down on both sides. Isomers of one complex are taken to interconvert freely.", "structures": "The lowest few forms of each molecule and the lowest path's saddles were relaxed in ωB97X-D3(BJ), in def2-TZVP with def2-SVP on C and H. So were that path's intermediates, and the reactants' complex and the deepest one where the potential binds them by over 34 kJ/mol, in one whole spin. That functional also gave the harmonic vibrations (by finite differences), the dipoles, the Mayer bond orders and the Hirshfeld charges, whose free atoms are spherical, spin-restricted Hartree–Fock ones.", "energies": "Single points on those structures in def2-TZVPD, with no counterpoise correction. ωB97M-V is the main method, and each molecule has the spin that is lowest in it. Open shells are unrestricted, and so is a singlet saddle, pair's complex or molecule with a partly filled d shell, where ωB97X-D3(BJ) finds that lower. Those states were tested for stability only in that functional, from which the others start. The d⁰ molecules of Cr, Ru and Os were tested too, unless a doubt says otherwise, but are taken as open shells only where all four functionals prefer that by 8 kJ/mol or more, since exact exchange favours it. Other singlet molecules are restricted and untested. r²SCAN has no exact exchange, and usually puts barriers too low. Spin–orbit coupling is left out, but for the levels of free O, OH and halogen atoms, which are from separate first-order PBE0 runs in our DFT code.", "CCSD(T)": "On restricted Hartree–Fock orbitals with a frozen core, in def2-TZVPP, plus MP2's change on going to def2-QZVPP. It isn't extrapolated to a complete basis. Transition metals' outer s and p shells, and the d shells of Ga to Br and In to I, are correlated in these valence bases with no counterpoise correction, which overbinds their saddles and complexes (by up to 26 kJ/mol, or 39%, in a few tests in MP2).", "thermal_terms": "Ideal gases at 1 bar, of rigid rotors with unscaled harmonic vibrations, each in one conformer. The entropy of modes under about 100 cm⁻¹ is damped by Grimme's formula. All the methods share these terms."}, "known_errors": ["Against measurements on small molecules, ωB97M-V missed three of our five marks. Its reaction enthalpies are off by 7 kJ/mol on average (8%) in 27 cases with no transition metal, which passed, and by 20 (24%) in 14 with one, which missed. Its 16 rates of abstraction are off threefold on average, which passed. Its 12 other rates are off twentyfold, and their changes between like cases by 106%, which missed. The worst are its only two of transition metals: Ti(NMe2)4 with NH3 is ten million times too slow, for no known reason, and Fe(CO)4 with H2, which changes spin, 20,000 times too fast. Its 20 activation energies are off by 7 kJ/mol (42%), which missed. In that order CCSD(T), which lacks that Ti case, is off by 6%, 16%, elevenfold, eightfold and 21%. Four more cases have no calculated rate. Nearly all the rates are of silanes and germanes, and none is of Mo, W, Ru, Rh or Ir, nor of an exchange between centres, a silylation, an addition to an oxo or a transfer of O.", "In 47 random cases with a rate, most of them small, a separate search from other random starts gave one over ten times higher in 1 (2%), by 300,000 times, and over ten times lower in 2.", "DFT refines only the potential's lowest saddle for a stage, unless that fails. "], "molecules": {"Pt(CH3)2": {"spin": "singlet", "charges_e": ["Pt +0.17"], "dipole_D": 0.38, "symmetry_number": 2}, "Si2H6": {"spin": "singlet", "reacting_bonds": ["Si–Si 2.33 Å, order 0.95"], "charges_e": ["Si +0.20"], "dipole_D": 0.0, "symmetry_number": 6}, "Pt(SiH3)2(CH3)2": {"spin": "singlet", "reacting_bonds": ["Pt–Si 2.29 Å, order 0.93"], "charges_e": ["Pt +0.26"], "dipole_D": 1.86, "symmetry_number": 2}}, "the_parted_bond_in_the_product": "Si–Si 3.15 Å, order 0.10", "reaction_enthalpy_at_298_K_kJ_mol": {"ωB97M-V": -165.2, "PW6B95-D3(BJ)": -154.6, "PBE0-D3(BJ)": -158.6, "r²SCAN-D4": -161.2, "CCSD(T)": -160.9, "range": "10.6 kJ/mol, 7% of their mean size", "signs": "agree"}, "of_which_zero_point_kJ_mol": 10.5, "reaction_entropy_at_298_K_J_mol_K": -171.1, "ωB97M-V_reaction_free_energy_at_1_bar_kJ_mol": {"100 °C": -101.1, "200 °C": -83.8, "300 °C": -66.7, "400 °C": -49.7}, "paths": [{"whole_spin": "singlet", "tries": 240, "path": "None was found, which doesn't show that the reaction is slow.", "lowest_complexes_found": [{"what": "an intermediate with both the old and the new bonds", "enthalpy_over_the_free_reactants_at_298_K_kJ_mol": {"ωB97M-V": -136.0, "PW6B95-D3(BJ)": -136.8, "PBE0-D3(BJ)": -148.6, "r²SCAN-D4": -152.3, "range": "16.3 kJ/mol, 11% of their mean size", "signs": "agree"}, "entropy_at_298_K_J_mol_K": -171.0, "parting": ["Si–Si 2.29 Å, order 0.97"], "forming": ["Pt–Si 2.47 Å, order 0.46", "Pt–Si 2.47 Å, order 0.47"], "other_bonds_between_the_two": ["Pt–H 1.77 Å, order 0.32", "Pt–H 1.78 Å, order 0.32"], "charge_on_the_first_reactants_atoms_e": -0.04}]}], "doubts": ["Some of these results are doubtful; see the notes after them."], "notes_on_the_results": {"doubts": ["In ωB97X-D3(BJ) Pt(SiH3)2(CH3)2 has a singlet form at least 22 kJ/mol lower, in which a new C–Si bond has formed, so it may not last."]}, "run_times": ["search over shapes, conformers and spins, with the learned potential OrbMol-v2, 3 runs (8 to 17 atoms): 16 to 54 s each on 4 vCPUs (Intel Xeon).", "ωB97X-D3(BJ) relaxations and vibrations, and single points in four functionals, in PySCF, 2 runs (9 to 17 atoms): 113 to 1,321 s each on 8 vCPUs (AMD EPYC).", "ωB97X-D3(BJ) relaxations and vibrations, and single points in four functionals, in PySCF (8 atoms): 60 s on 4 vCPUs (AMD EPYC).", "search for a reaction's path, with the learned potential OrbMol-v2, 2 runs (17 atoms): 309 to 1,000 s each on 16 vCPUs (AMD EPYC, Intel Xeon).", "ωB97X-D3(BJ) relaxation of a complex, its vibrations, and single points in four functionals, in PySCF (17 atoms): 965 s on 8 vCPUs (AMD EPYC).", "CCSD(T) in a triple-zeta basis, and MP2 in that and a quadruple-zeta one, in PySCF (9 atoms): 255 s on 8 vCPUs (Intel Xeon).", "CCSD(T) in a triple-zeta basis, and MP2 in that and a quadruple-zeta one, in PySCF (8 atoms): 59 s on 4 vCPUs (AMD EPYC).", "CCSD(T) in a triple-zeta basis, and MP2 in that and a quadruple-zeta one, in PySCF (17 atoms): 1,681 s on 16 vCPUs (AMD EPYC)."]}